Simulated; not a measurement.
{"property": "energy of slip along a plane", "host": "Re", "host_structure": "hcp", "slip": "slip by 1/3[1 -1 0 0] on (0 0 0 1)", "condition": "+2% of biaxial strain", "series": ["The slip by 1/3[1 -1 0 0] on (0 0 0 1) in hcp Re, by biaxial strain"], "definition": "It's the generalised stacking-fault energy: the excess over the perfect crystal, for each unit of area, as the crystal above a plane slips on that below. Its highest value is the unstable fault energy, and isn't a dislocation's Peierls barrier. On the straight path the atoms and the cell relax only along the normal. No atom relaxes along the vector, and the plane keeps its smallest cell, so a lower route may exist. The strain lies in the fault's plane, and the crystal is free along the normal.", "method": "r²SCAN, with plane waves and PAW, in a leaning periodic cell of 10 atoms with no vacuum, and one slip plane in its 22 Å. The learned potential PET-MAD mapped 77 shifts, up to 0.6 Å to either side of the straight path, in the unstrained neutral crystal. It found no route over 4% lower, and r²SCAN's top fell by under 2% when it was shaken and freed sideways. The plane waves faded out smoothly about a cutoff of 420 eV, with Gaussian smearing of 0.2 eV, and energies are taken to zero width. It was relaxed on 16×16×2 k-points, and its energy is on 31×31×4. The DFT code's search for lower electronic states ran on each final structure, and included magnetic ones. PBEsol, RPBE and LDA repeated the highest points and the end as single points on r²SCAN's structures, at 330, 330 and 330 eV. The structures were scaled by 0.997 for PBEsol, 1.009 for RPBE and 0.992 for LDA, which brings the pure host to that functional's own volume. There is no spin–orbit coupling, and no vibration or temperature. Neighbours are listed out to 3.34 Å, or to 1.22 times the nearest one's distance if that is more.", "known_errors": "The energy of slip hasn't been checked against measurements. Cells half as long again moved six curves' tops by 0.3% on average. A search on a wider grid, with about four times the points, found no lower unbroken path for any of 20 curves drawn at random. The effect of strain or of carriers hasn't been checked against measurements.", "geometry_r2SCAN": {"vector_in_the_printed_cells_ang": [0.0, 1.625, 0.0], "its_length_ang": 1.625, "gap_between_the_atomic_planes_ang": 2.199}, "straight_path": {"highest_energy_mJ_per_m2": {"r2SCAN": 580, "PBEsol": 681, "RPBE": 596, "LDA": 709}, "agreement": "The methods agree on the sign. They span 129, or 20% of their mean size.", "its_share_of_the_vector": 0.6, "steepest_slope_r2SCAN_GPa": 8.74, "curve_r2SCAN": {"share_of_the_vector": [0.1, 0.2, 0.3, 0.4, 0.5, 0.6, 0.7, 0.8, 0.9, 1.0], "energy_mJ_per_m2": [56.3, 178, 318, 444, 539, 580, 539, 419, 271, 197], "restoring_stress_GPa": [6.29, 8.74, 8.71, 7.17, 4.38, -0.1, -5.49, -9.17, -8.04, 0.0], "expansion_along_the_normal_ang": [0.01, 0.02, 0.03, 0.04, 0.04, 0.05, 0.04, 0.03, 0.01, 0.01], "shortest_distance_across_the_plane_ang": ["Re–Re 2.72", "Re–Re 2.71", "Re–Re 2.70", "Re–Re 2.70", "Re–Re 2.70", "Re–Re 2.70", "Re–Re 2.70", "Re–Re 2.70", "Re–Re 2.70", "Re–Re 2.73"]}, "at_the_highest_point_r2SCAN": {"on_the_coarser_mesh_mJ_per_m2": 577, "nearest_inequivalent_atoms": [{"element": "Re", "height_ang": -3.28, "neighbours_ang": "3 Re at 2.679, 3 Re at 2.787, 6 Re at 2.814", "bader_charge_e": 0.02}, {"element": "Re", "height_ang": -1.15, "neighbours_ang": "3 Re at 2.679, 2 Re at 2.700, 6 Re at 2.814, 1 Re at 3.234", "bader_charge_e": -0.02}], "cell_ang": [[2.814, 0.0, 0.0], [1.407, 2.437, 0.0], [0.0, 0.975, 22.043]], "atoms_ang": ["Re 1.407 0.812 1.102", "Re 2.814 1.625 3.248", "Re 1.407 0.812 5.512", "Re 2.814 1.625 7.643", "Re 1.407 1.787 9.942", "Re 2.814 2.599 12.073", "Re 1.407 1.787 14.337", "Re 2.814 2.599 16.483", "Re 1.407 1.787 18.739", "Re 2.814 2.599 20.889"]}}, "energy_at_the_straight_path's_end_mJ_per_m2": {"r2SCAN": 197, "PBEsol": 219, "RPBE": 198, "LDA": 233}, "perfect_crystal_r2SCAN": {"space_group": "P6_3/mmc (194)", "unstrained_cell_to_which_the_indices_refer": {"a_ang": 2.759, "b_ang": 2.759, "c_ang": 4.461, "alpha": 90.0, "beta": 90.0, "gamma": 120.0}, "bulk_modulus_at_fixed_shape_and_sites_GPa": 387, "stress_xx_yy_zz_GPa_tension_positive": [13.3, 13.3, 0.0], "atoms": [{"element": "Re", "neighbours_ang": "6 Re at 2.734, 6 Re at 2.814", "bader_charge_e": 0.0}]}, "run_times": ["r²SCAN relaxation of the perfect crystal, in the DFT code (2 atoms): 23 s on 8 vCPUs (AMD EPYC).", "a search of paths of slip on the learned potential PET-MAD (6 atoms): 21 s on 16 vCPUs (AMD EPYC).", "r²SCAN single points of the perfect crystal, in the DFT code (10 atoms): 87 s on 8 vCPUs (Intel Xeon).", "r²SCAN relaxations and single points along a slip, in the DFT code, 2 runs (10 atoms): 783 to 3,339 s each on 16 vCPUs (AMD EPYC 9755, Intel Xeon Platinum 8488C).", "PBEsol search for the perfect crystal's volume, in the DFT code (2 atoms): 11 s on 8 vCPUs (AMD EPYC).", "PBEsol single points on r²SCAN's structures, in the DFT code (10 atoms): 66 s on 16 vCPUs (AMD EPYC 9R45).", "RPBE search for the perfect crystal's volume, in the DFT code (2 atoms): 14 s on 8 vCPUs (AMD EPYC).", "RPBE single points on r²SCAN's structures, in the DFT code (10 atoms): 184 s on 16 vCPUs (AMD EPYC 9755).", "LDA search for the perfect crystal's volume, in the DFT code (2 atoms): 24 s on 8 vCPUs (Intel Xeon).", "LDA single points on r²SCAN's structures, in the DFT code (10 atoms): 176 s on 16 vCPUs (AMD EPYC 9755)."]}